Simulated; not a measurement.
{"material": "P2₁/c MoO₂(010) on C2/m Ga₂O₃(100)", "family": "metals on semiconductors and insulators", "design": {"substrate": "Ga2O3", "film": "MoO2", "fit": 1}, "method": "One abrupt interface between two stoichiometric slabs in vacuum, at 0 K, with the film strained to the substrate. Indices are on the axes of each space group's standard setting. Each crystal was relaxed beforehand in r²SCAN+rVV10 in VASP. The learned potential PET-MAD ranked its faces and endings, and with D3 chose the arrangement, and but for magnetic metals and some other magnets set the film's thinning and inner displacements and each slab's far face, which DFT holds as they are. r²SCAN+rVV10 in our DFT code (PAW, 480 eV, dipole correction) relaxed up to 6 Å on each side of the interface, and the same atoms of each slab alone, for up to three pairs of endings. The values are those of the pair with the highest work of separation less the cost of its two cuts, which is the potential's less what the bare slabs gain in DFT. Band edges are those of the unstrained bulk crystals in HSE06, plus any spin–orbit shift from r²SCAN in VASP, lined up by the atoms' potentials in each slab's middle, and followed to the interface along any field there.", "check_against_measurements": {"summary": "The barriers were compared with published measurements on 249 pairs, whatever face was measured and with a pair's two barriers related by its measured gap, and were 0.45 eV off for electrons and 0.53 for holes (root mean square), with the largest misses on wide gaps. Their differences between two substrates under one metal beat predicting none, though for electrons only narrowly without the gaps of over 5 eV, but those between two metals on one substrate didn't: they were 0.44 eV off against 0.38, though 70% of those measured at 0.2 eV or more had the right sign. The works were compared with those of 62 pairs, mostly from liquid drops on ceramics or glass and then raised by 28% (the median by which the solid metals' calculated surface energies exceed their liquids' measured surface tensions), and were 0.76 J/m² too high on average, most of all on nitrides, SiC and diamond, and their differences were worse than predicting none (1.04 against 0.54 J/m²). The dipole is unchecked. Where two metals' barriers were calculated to differ by 0.65 eV or more, the measured difference was typically a third of that, so a ranking of metals is the calculation's, and may not hold in real contacts. The 25 electron barriers that were calculated at 0.6 eV or less, with 1.5 eV or more for holes, were 0.5 eV too low on average. About a fifth of the library was added after this comparison: most of its magnets, ordered alloys and semimetals, every crystal of over 24 atoms, and those with Pr, Nd or a noble gas. Eleven electron barriers with those metals, seven of them Cr's, were then 0.77 eV off, or 0.43 without Cr on BN, which was 2.2 eV too low. Three more were stopped unfinished.", "properties": {"electron barrier": {"bar": "missed, with an error in a change of substrate of 0.63 eV, against a bar of 0.40 and 1.31 for predicting no change", "least_change_taken_as_resolved": "0.65 eV"}, "hole barrier": {"bar": "missed, with an error in a change of substrate of 0.80 eV, against a bar of 0.40 and 1.71 for predicting no change", "least_change_taken_as_resolved": "0.8 eV"}}, "failed": {"a barrier's change between two metals on one substrate": "an error of 0.44 eV, against a bar of 0.40 and 0.38 for predicting no change", "work of separation": "an error in a change of 1.04 J/m², against a bar of 0.45 and 0.54 for predicting no change"}}, "known_limit": "Against measurements of liquid metals on crystals with a gap, this method's works of separation did worse than predicting no change. They are those of ideal, clean faces, and can be many times the measured ones, above all on diamond, SiC and nitrides. Our DFT code often warns that a k-mesh, which is shifted off Γ, lacks the crystal's symmetry. For 107 bulk crystals with that warning, the HSE06 gaps were within 0.1 eV of VASP's. Its effect on the slabs is untested.", "warnings": ["MoO₂ is taken to have no magnetic order, and so has no spin here, whether or not r²SCAN would give it a moment.", "Nothing tests how far the two crystals would react in time, or whether this interface could be grown. Other faces, endings or oxygen contents can give very different values."], "substrate": {"formula": "Ga2O3", "space_group": "C2/m", "lattice_lengths_A": [12.235, 3.04, 5.807], "face": "(100)", "cells_in_the_ending": 1, "outer_planes_before_relaxing": "GaO₂, Ga at 1.0 Å, O₂ at 2.1 Å", "on_the_relaxed_bare_face": "each element's outermost atom lies at a depth of 0.0 Å for O and 0.3 Å for Ga", "hse06_gap_eV": 4.17, "r2scan_rvv10_gap_without_spin_orbit_coupling_eV": 2.97, "spin_orbit_coupling_included": true, "bare_ionisation_energy_eV": 8.14, "bare_electron_affinity_eV": 3.97}, "film": {"formula": "MoO2", "space_group": "P2_1/c", "lattice_lengths_A": [5.534, 4.865, 5.636], "face": "(010)", "cells_in_the_ending": 1, "outer_planes_before_relaxing": "O₂, Mo₂ at 1.1 Å, O₂ at 2.1 Å, O₂ at 2.5 Å", "on_the_relaxed_bare_face": "each element's outermost atom lies at a depth of 0.0 Å for O and 1.3 Å for Mo", "note": "The lattice lengths are the unstrained crystal's, and the bare levels the strained film's.", "bare_work_function_eV": 6.22}, "fit": "2 cells of MoO₂(010) on 3 of Ga₂O₃(100), with [001] along [001], in 53.0 Å² and 180 atoms; the film is strained by +3.0% and −4.7% in the plane and +0.5% along its normal", "values": {"electron_barrier_eV": 2.48, "hole_barrier_eV": 1.69, "work_of_separation_J_per_m2": 0.31, "shortest_distance_across_A": 2.45, "interface_dipole_eV": -0.24}, "standard_errors": {}, "definitions": {"electron_barrier_eV": "The substrate's conduction edge less the Fermi level.", "hole_barrier_eV": "The Fermi level less the substrate's valence edge.", "work_of_separation_J_per_m2": "The energy to part the interface into two relaxed slabs, with the film still strained.", "shortest_distance_across_A": "The shortest distance between an atom of the substrate and one of the film.", "interface_dipole_eV": "How far joining raises the film's levels against the substrate's, from where a common vacuum level puts them."}, "search": ["the learned potential PET-MAD, with D3's dispersion, relaxed 32 placings, and has a work of separation of 0.24 J/m² for this one", "Ga₂O₃ ends, before relaxing and in one cell of its face, in GaO₂, Ga at 1.0 Å, O₂ at 2.1 Å", "MoO₂ ends, before relaxing and in one cell of its face, in O₂, Mo₂ at 1.1 Å, O₂ at 2.1 Å, O₂ at 2.5 Å"], "other_endings": [], "bonding": "shortest distance across 2.45 Å (O–Ga, the film's atom first); contacts within 1.17 times their covalent radii and 0.7 Å of both atoms' shortest: none", "structure": {"cell_A": [[0.0, 5.807, 0.0], [-9.119, 0.0, 0.0], [0.0, 0.0, 50.4]], "symbols": "O O Ga Ga O O Ga Ga O O O O Ga Ga O O Ga Ga O O O O Ga Ga O O Ga Ga O O O O Ga Ga O O Ga Ga O O O O Ga Ga O O Ga Ga O O O O Ga Ga O O Ga Ga O O O O Ga Ga O O Ga Ga O O O O Ga Ga O O Ga Ga O O O O Ga Ga O O Ga Ga O O O O Ga Ga O O Ga Ga O O O O Ga Ga O O Ga Ga O O O O Ga Ga O O Ga Ga O O O O Mo Mo O O O O Mo Mo O O O O Mo Mo O O O O Mo Mo O O O O Mo Mo O O O O Mo Mo O O O O Mo Mo O O O O Mo Mo O O O O Mo Mo O O O O Mo Mo O O", "substrate_atoms": 120, "positions_from_the_learned_potential_A": [[-4.56, 1.22, 6.82], [-4.56, 4.52, 6.84], [-6.08, 5.78, 7.1], [-4.56, 2.87, 7.7], [-6.08, 2.85, 8.76], [-6.08, 5.8, 8.99], [-4.56, 5.77, 10.0], [-3.04, 2.96, 10.71], [-4.56, 4.15, 10.84], [-4.56, 1.57, 10.91], [-6.08, 2.75, 12.73], [-3.04, 0.14, 12.82], [-4.56, 1.35, 12.9], [-6.08, 4.34, 13.71], [-4.56, 4.3, 14.75], [-4.56, 1.48, 14.83], [-6.08, 1.44, 15.87], [-4.56, 4.43, 16.68], [-6.08, 5.64, 16.76], [-6.08, 3.03, 16.85], [-4.56, 4.21, 18.67], [-4.56, 1.6, 18.76], [-6.08, 2.81, 18.84], [-4.56, 5.8, 19.65], [-6.08, 5.76, 20.69], [-6.08, 2.94, 20.77], [-4.56, 2.9, 21.81], [-3.04, 0.08, 22.62], [-4.56, 1.29, 22.7], [-4.56, 4.49, 22.79], [-6.08, 5.67, 24.61], [-3.04, 3.09, 24.67], [-4.56, 4.28, 24.81], [-6.08, 1.47, 25.53], [-4.56, 1.45, 26.54], [-4.55, 4.39, 26.75], [-6.08, 4.38, 27.8], [-4.56, 1.46, 28.44], [-6.07, 2.73, 28.67], [-6.08, 0.21, 28.68], [-1.52, 1.22, 6.82], [-1.52, 4.52, 6.84], [-3.04, 5.78, 7.1], [-1.52, 2.87, 7.7], [-3.04, 2.85, 8.76], [-3.04, 5.8, 8.99], [-1.52, 5.77, 10.0], [-0.0, 2.96, 10.71], [-1.52, 4.15, 10.84], [-1.52, 1.57, 10.91], [-3.04, 2.75, 12.73], [-0.0, 0.14, 12.82], [-1.52, 1.35, 12.9], [-3.04, 4.34, 13.71], [-1.52, 4.3, 14.75], [-1.52, 1.48, 14.83], [-3.04, 1.44, 15.87], [-1.52, 4.43, 16.68], [-3.04, 5.64, 16.76], [-3.04, 3.03, 16.85], [-1.52, 4.21, 18.67], [-1.52, 1.6, 18.76], [-3.04, 2.81, 18.84], [-1.52, 5.8, 19.65], [-3.04, 5.76, 20.69], [-3.04, 2.94, 20.77], [-1.52, 2.9, 21.81], [-0.0, 0.08, 22.62], [-1.52, 1.29, 22.7], [-1.52, 4.49, 22.79], [-3.04, 5.67, 24.61], [-9.12, 3.09, 24.68], [-1.52, 4.28, 24.81], [-3.04, 1.47, 25.52], [-1.52, 1.44, 26.52], [-1.52, 4.39, 26.75], [-3.04, 4.38, 27.82], [-1.52, 1.47, 28.41], [-3.04, 2.72, 28.68], [-3.04, 0.23, 28.66], [-7.6, 1.22, 6.82], [-7.6, 4.52, 6.84], [-0.0, 5.78, 7.1], [-7.6, 2.87, 7.7], [-0.0, 2.85, 8.76], [-0.0, 5.8, 8.99], [-7.6, 5.77, 10.0], [-6.08, 2.96, 10.71], [-7.6, 4.15, 10.84], [-7.6, 1.57, 10.91], [-9.12, 2.75, 12.73], [-6.08, 0.14, 12.82], [-7.6, 1.35, 12.9], [-9.12, 4.34, 13.71], [-7.6, 4.3, 14.75], [-7.6, 1.48, 14.83], [0.0, 1.44, 15.87], [-7.6, 4.43, 16.68], [-9.12, 5.64, 16.76], [0.0, 3.03, 16.85], [-7.6, 4.21, 18.67], [-7.6, 1.6, 18.76], [-9.12, 2.81, 18.84], [-7.6, 5.8, 19.65], [0.0, 5.76, 20.69], [0.0, 2.94, 20.77], [-7.6, 2.9, 21.81], [-6.08, 0.08, 22.62], [-7.6, 1.29, 22.7], [-7.6, 4.49, 22.79], [-9.12, 5.67, 24.61], [-6.08, 3.09, 24.68], [-7.6, 4.28, 24.81], [-9.11, 1.47, 25.52], [-7.6, 1.44, 26.55], [-7.6, 4.39, 26.75], [-0.0, 4.38, 27.82], [-7.6, 1.47, 28.46], [-0.0, 2.71, 28.64], [-0.01, 0.21, 28.72], [-7.7, 1.56, 43.58], [-5.56, 5.63, 43.37], [-1.97, 3.9, 42.2], [-4.16, 5.17, 42.13], [-0.18, 4.03, 41.33], [-7.02, 2.72, 41.29], [-7.06, 5.57, 40.92], [-4.8, 3.96, 40.85], [-8.66, 5.17, 39.8], [-6.54, 3.99, 39.73], [-1.3, 5.19, 38.82], [-8.15, 3.55, 38.73], [-8.15, 0.66, 38.45], [-5.85, 5.19, 38.37], [-1.98, 3.98, 37.39], [-4.11, 5.14, 37.31], [-0.24, 3.94, 36.34], [-7.06, 2.67, 36.26], [-7.05, 5.58, 35.97], [-4.78, 3.95, 35.88], [-8.67, 5.14, 34.97], [-6.55, 3.96, 34.9], [-1.3, 5.17, 33.87], [-8.14, 3.54, 33.79], [-8.19, 0.59, 33.4], [-5.92, 5.09, 33.34], [-1.93, 3.96, 32.6], [-4.11, 5.23, 32.49], [-0.5, 3.56, 31.38], [-7.52, 1.73, 31.09], [-3.15, 4.47, 43.58], [-1.0, 2.73, 43.37], [-6.53, 1.0, 42.2], [-8.72, 2.26, 42.13], [-4.74, 1.13, 41.33], [-2.46, 5.62, 41.29], [-2.51, 2.67, 40.92], [-0.24, 1.05, 40.85], [-4.1, 2.27, 39.8], [-1.98, 1.08, 39.73], [-5.86, 2.28, 38.82], [-3.59, 0.65, 38.73], [-3.59, 3.57, 38.45], [-1.29, 2.28, 38.37], [-6.54, 1.08, 37.39], [-8.67, 2.24, 37.31], [-4.8, 1.04, 36.35], [-2.5, 5.57, 36.27], [-2.5, 2.67, 35.98], [-0.22, 1.04, 35.88], [-4.11, 2.24, 34.97], [-2.0, 1.06, 34.92], [-5.87, 2.25, 33.87], [-3.58, 0.64, 33.81], [-3.64, 3.49, 33.42], [-1.35, 2.19, 33.38], [-6.49, 1.07, 32.56], [-8.68, 2.31, 32.49], [-5.0, 0.73, 31.39], [-2.94, 4.64, 31.13]], "relaxed_positions_A": [[-4.56, 1.22, 6.82], [-4.56, 4.52, 6.84], [-6.08, 5.78, 7.1], [-4.56, 2.87, 7.7], [-6.08, 2.85, 8.76], [-6.08, 5.8, 8.99], [-4.56, 5.77, 10.0], [-3.04, 2.96, 10.71], [-4.56, 4.15, 10.84], [-4.56, 1.57, 10.91], [-6.08, 2.75, 12.73], [-3.04, 0.14, 12.82], [-4.56, 1.35, 12.9], [-6.08, 4.34, 13.71], [-4.56, 4.3, 14.75], [-4.56, 1.48, 14.83], [-6.08, 1.44, 15.87], [-4.56, 4.43, 16.68], [-6.08, 5.64, 16.76], [-6.08, 3.03, 16.85], [-4.56, 4.21, 18.67], [-4.56, 1.6, 18.76], [-6.08, 2.81, 18.84], [-4.56, 5.8, 19.65], [-6.08, 5.76, 20.69], [-6.08, 2.94, 20.77], [-4.56, 2.9, 21.81], [-3.04, 0.08, 22.62], [-4.56, 1.29, 22.7], [-4.56, 4.49, 22.79], [-6.08, 5.67, 24.61], [-3.04, 3.08, 24.68], [-4.56, 4.28, 24.79], [-6.08, 1.46, 25.54], [-4.56, 1.44, 26.56], [-4.55, 4.38, 26.74], [-6.08, 4.36, 27.77], [-4.56, 1.45, 28.46], [-6.05, 2.73, 28.67], [-6.1, 0.19, 28.67], [-1.52, 1.22, 6.82], [-1.52, 4.52, 6.84], [-3.04, 5.78, 7.1], [-1.52, 2.87, 7.7], [-3.04, 2.85, 8.76], [-3.04, 5.8, 8.99], [-1.52, 5.77, 10.0], [-0.0, 2.96, 10.71], [-1.52, 4.15, 10.84], [-1.52, 1.57, 10.91], [-3.04, 2.75, 12.73], [0.0, 0.14, 12.82], [-1.52, 1.35, 12.9], [-3.04, 4.34, 13.71], [-1.52, 4.3, 14.75], [-1.52, 1.48, 14.83], [-3.04, 1.44, 15.87], [-1.52, 4.43, 16.68], [-3.04, 5.64, 16.76], [-3.04, 3.03, 16.85], [-1.52, 4.21, 18.67], [-1.52, 1.6, 18.76], [-3.04, 2.81, 18.84], [-1.52, 5.8, 19.65], [-3.04, 5.76, 20.69], [-3.04, 2.94, 20.77], [-1.52, 2.9, 21.81], [0.0, 0.08, 22.62], [-1.52, 1.29, 22.7], [-1.52, 4.49, 22.79], [-3.04, 5.66, 24.61], [-9.12, 3.08, 24.68], [-1.52, 4.28, 24.8], [-3.05, 1.46, 25.52], [-1.52, 1.43, 26.52], [-1.52, 4.39, 26.75], [-3.04, 4.36, 27.81], [-1.52, 1.46, 28.39], [-3.03, 2.73, 28.7], [-3.04, 0.22, 28.64], [-7.6, 1.22, 6.82], [-7.6, 4.52, 6.84], [-0.0, 5.78, 7.1], [-7.6, 2.87, 7.7], [-0.0, 2.85, 8.76], [-0.0, 5.8, 8.99], [-7.6, 5.77, 10.0], [-6.08, 2.96, 10.71], [-7.6, 4.15, 10.84], [-7.6, 1.57, 10.91], [-9.12, 2.75, 12.73], [-6.08, 0.14, 12.82], [-7.6, 1.35, 12.9], [-9.12, 4.34, 13.71], [-7.6, 4.3, 14.75], [-7.6, 1.48, 14.83], [0.0, 1.44, 15.87], [-7.6, 4.43, 16.68], [-9.12, 5.64, 16.76], [0.0, 3.03, 16.85], [-7.6, 4.21, 18.67], [-7.6, 1.6, 18.76], [-9.12, 2.81, 18.84], [-7.6, 5.8, 19.65], [0.0, 5.76, 20.69], [0.0, 2.94, 20.77], [-7.6, 2.9, 21.81], [-6.08, 0.08, 22.62], [-7.6, 1.29, 22.7], [-7.6, 4.49, 22.79], [-9.12, 5.67, 24.61], [-6.08, 3.08, 24.69], [-7.6, 4.28, 24.79], [-9.1, 1.47, 25.53], [-7.59, 1.42, 26.56], [-7.61, 4.39, 26.74], [-0.0, 4.38, 27.8], [-7.59, 1.47, 28.48], [0.01, 2.69, 28.57], [-0.02, 0.2, 28.74], [-7.72, 1.63, 43.3], [-5.57, 5.7, 43.09], [-1.98, 3.97, 41.92], [-4.17, 5.23, 41.85], [-0.19, 4.1, 41.04], [-7.03, 2.78, 41.01], [-7.08, 5.64, 40.64], [-4.81, 4.02, 40.57], [-8.67, 5.23, 39.52], [-6.55, 4.05, 39.45], [-1.32, 5.25, 38.54], [-8.17, 3.62, 38.45], [-8.16, 0.73, 38.17], [-5.86, 5.25, 38.09], [-1.99, 4.04, 37.11], [-4.12, 5.21, 37.03], [-0.23, 4.03, 36.08], [-7.05, 2.77, 36.01], [-7.04, 5.67, 35.66], [-4.78, 4.04, 35.55], [-8.67, 5.2, 34.67], [-6.58, 4.02, 34.62], [-1.32, 5.16, 33.64], [-8.21, 3.56, 33.55], [-8.24, 0.61, 33.03], [-6.03, 5.05, 32.91], [-1.92, 3.92, 32.36], [-4.19, 5.31, 32.26], [-0.65, 3.45, 30.99], [-7.5, 1.83, 30.89], [-3.16, 4.53, 43.3], [-1.01, 2.8, 43.09], [-6.54, 1.06, 41.92], [-8.73, 2.33, 41.85], [-4.75, 1.19, 41.04], [-2.47, 5.69, 41.01], [-2.52, 2.73, 40.64], [-0.25, 1.12, 40.57], [-4.11, 2.33, 39.52], [-1.99, 1.15, 39.45], [-5.88, 2.35, 38.54], [-3.61, 0.72, 38.45], [-3.6, 3.63, 38.17], [-1.3, 2.35, 38.09], [-6.55, 1.14, 37.11], [-8.68, 2.3, 37.03], [-4.79, 1.13, 36.1], [-2.49, 5.66, 36.03], [-2.49, 2.76, 35.67], [-0.22, 1.13, 35.56], [-4.12, 2.3, 34.69], [-2.03, 1.1, 34.65], [-5.9, 2.27, 33.62], [-3.67, 0.61, 33.62], [-3.68, 3.48, 33.04], [-1.47, 2.09, 32.99], [-6.47, 1.09, 32.3], [-8.8, 2.38, 32.25], [-4.97, 0.84, 31.09], [-2.92, 4.78, 30.98]], "largest_force_eV_per_A": 0.103}, "run_times": ["structure search with the learned potential PET-MAD and D3 (180 atoms): 504 s on 16 vCPUs (AMD EPYC).", "r²SCAN+rVV10 potentials and edges of a bulk crystal in our DFT code (10 atoms): 6 s on 16 vCPUs (AMD EPYC).", "HSE06 band edges of a bulk crystal in our DFT code (10 atoms): 10 s on 16 vCPUs (AMD EPYC).", "r²SCAN+rVV10 relaxation of a slab in our DFT code, 3 runs (60 to 180 atoms): 82 to 1,277 s each on 16 vCPUs (AMD EPYC).", "r²SCAN+rVV10 single point of a slab in our DFT code (180 atoms): 366 s on 60 vCPUs (Intel Xeon).", "r²SCAN+rVV10 single point of a slab in our DFT code, 2 runs (60 to 120 atoms): 46 to 224 s each on 16 vCPUs (AMD EPYC)."]}